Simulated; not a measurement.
{"formula": "MgAg4Sb2", "space_group": "R-3m", "property": "Bader charges", "method": {"name": "r²SCAN, with Bader's analysis of the density", "program": "our DFT code", "known_error": "In our tests on over 100 crystals, our DFT code's and VASP's mean charges of an element differed by 0.01 e in the median, and by about 0.3 e at most, in perchlorates, where our DFT code's match a calculation with all the electrons."}, "notes": ["A Bader charge is not an oxidation state: in a salt it's usually smaller, and in an alloy it also counts how the atoms share the space.", "Our own script averages the atoms' charges, and gives any maximum of the density on a bond between two like atoms of a non-metal or metalloid to those atoms.", "Electrons between the atoms, as in an electride, count as an atom's unless the density has a maximum there.", "The values leave out spin–orbit coupling."], "structure": {"cell": {"a": 4.707, "c": 22.99}, "sites": [["Mg", "3a", 0, 0, 0], ["Ag", "6c", 0, 0, 0.1434], ["Ag", "6c", 0, 0, 0.4366], ["Sb", "6c", 0, 0, 0.2686]], "relaxed_in": "r²SCAN", "starting_structure": "a guess, made by putting other elements into another crystal's structure, and relaxing or resizing it with learned potentials"}, "values": {"mean_charges_e": {"Mg": 1.58, "Ag": -0.02, "Sb": -0.76}, "mean_basin_volumes_Å3": {"Mg": 7.5, "Ag": 18.7, "Sb": 32.3}}, "ground_state": {"method": "r²SCAN", "program": "our DFT code", "energy_above_hull_meV_per_atom": 87, "magnetic_order": "none"}, "run_times": {"this_property": ["Our DFT code, r²SCAN single point with Bader charges (7 atoms, 784 k-points): 23 s on 4 vCPUs (AMD EPYC)."]}}